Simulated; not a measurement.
{"material": "Pnnm OsP₂(001) on I4₁/amd TiO₂(101)", "family": "junctions of semiconductors and insulators", "design": {"substrate": "TiO2 I4_1/amd", "film": "OsP2", "fit": 1}, "method": "One abrupt interface between two stoichiometric slabs in vacuum, at 0 K, with the film strained to the substrate. Indices are on the axes of each space group's standard setting. Each crystal was relaxed beforehand in r²SCAN+rVV10 in VASP. The learned potential PET-MAD ranked its faces and endings, and with D3 chose the arrangement, and but for magnetic metals and some other magnets set the film's thinning and inner displacements and each slab's far face, which DFT holds as they are. r²SCAN+rVV10 in our DFT code (PAW, 480 eV, dipole correction) relaxed up to 6 Å on each side of the interface, and the same atoms of each slab alone, for up to three pairs of endings. The values are those of the pair with the highest work of separation less the cost of its two cuts, which is the potential's less what the bare slabs gain in DFT. Band edges are those of the unstrained bulk crystals in HSE06, plus any spin–orbit shift from r²SCAN in VASP, lined up by the atoms' potentials in each slab's middle, and followed to the interface along any field there.", "check_against_measurements": {"summary": "The valence offsets were compared with published measurements on 103 pairs, whatever face was measured, and the conduction offsets on 40, many of them derived from measured gaps. They were 0.91 and 0.93 eV off (root mean square). Half of the valence offsets were within 0.38 eV, but 19 missed by over 1 eV, and the worst by 3.9 eV. Sorted afterwards, those with a face that is said to be made neutral by a partly filled plane, or with a warning of a field, did no better than predicting no change, and those with a gap of over 6 eV were about 1.2 eV off. The work and the dipole are unchecked. About a fifth of the library was added after this comparison: most of its magnets, ordered alloys and semimetals, every crystal of over 24 atoms, and those with Pr, Nd or a noble gas.", "properties": {"valence offset": {"bar": "missed, with a mean error in a change of 0.92 eV, against a bar of 0.35 and 1.76 for predicting no change", "least_change_taken_as_resolved": "0.95 eV"}, "conduction offset": {"bar": "missed, with a mean error in a change of 0.70 eV, against a bar of 0.35 and 1.42 for predicting no change", "least_change_taken_as_resolved": "0.95 eV"}}}, "known_limit": "Our DFT code often warns that a k-mesh, which is shifted off Γ, lacks the crystal's symmetry. For 107 bulk crystals with that warning, the HSE06 gaps were within 0.1 eV of VASP's. Its effect on the slabs is untested.", "warnings": ["Nothing tests how far the two crystals would react in time, or whether this interface could be grown. Other faces, endings or oxygen contents can give very different values."], "caution": "Some of these results are doubtful; see the notes after them.", "substrate": {"formula": "TiO2", "space_group": "I4_1/amd", "lattice_lengths_A": [3.785, 3.785, 9.516], "face": "(101)", "cells_in_the_ending": 1, "outer_planes_before_relaxing": "O, TiO at 0.8 Å, TiO at 1.5 Å, O at 2.3 Å", "on_the_relaxed_bare_face": "each element's outermost atom lies at a depth of 0.0 Å for O and 0.8 Å for Ti", "hse06_gap_eV": 3.59, "r2scan_rvv10_gap_without_spin_orbit_coupling_eV": 2.48, "spin_orbit_coupling_included": false, "bare_ionisation_energy_eV": 8.53, "bare_electron_affinity_eV": 4.94}, "film": {"formula": "OsP2", "space_group": "Pnnm", "lattice_lengths_A": [5.088, 5.895, 2.931], "face": "(001)", "cells_in_the_ending": 1, "outer_planes_before_relaxing": "OsP₂, OsP₂ at 1.5 Å, OsP₂ at 2.9 Å", "on_the_relaxed_bare_face": "each element's outermost atom lies at a depth of 0.0 Å for P and 0.1 Å for Os", "note": "The lattice lengths are the unstrained crystal's, and the bare levels the strained film's.", "hse06_gap_eV": 1.38, "r2scan_rvv10_gap_without_spin_orbit_coupling_eV": 0.92, "spin_orbit_coupling_included": true, "bare_ionisation_energy_eV": 5.57, "bare_electron_affinity_eV": 4.19}, "fit": "2 cells of OsP₂(001) on 3 of TiO₂(101), with [1-10] along [1-3-1], in 58.2 Å² and 204 atoms; the film is strained by +0.7% and −3.7% in the plane and −0.4% along its normal", "values": {"valence_offset_eV": 2.95, "conduction_offset_eV": 0.73, "work_of_separation_J_per_m2": 1.12, "shortest_distance_across_A": 1.66, "interface_dipole_eV": -0.02, "alignment": "staggered (type II), with the lower conduction edge in TiO₂ and the higher valence edge in OsP₂"}, "standard_errors": {"valence_offset_eV": 0.2, "conduction_offset_eV": 0.2, "interface_dipole_eV": 0.2}, "definitions": {"valence_offset_eV": "The film's valence edge less the substrate's.", "conduction_offset_eV": "The film's conduction edge less the substrate's.", "work_of_separation_J_per_m2": "The energy to part the interface into two relaxed slabs, with the film still strained.", "shortest_distance_across_A": "The shortest distance between an atom of the substrate and one of the film.", "interface_dipole_eV": "How far joining raises the film's levels against the substrate's, from where a common vacuum level puts them.", "standard_errors": "Rough allowances for tied endings, a field in a slab, charge in r²SCAN's bands or a semimetal's gap on the k-mesh. They aren't statistical, and leave out the method's own error."}, "search": ["the learned potential PET-MAD, with D3's dispersion, relaxed 32 placings, and has a work of separation of 1.08 J/m² for this one", "TiO₂ ends, before relaxing and in one cell of its face, in O, TiO at 0.8 Å, TiO at 1.5 Å, O at 2.3 Å", "OsP₂ ends, before relaxing and in one cell of its face, in OsP₂, OsP₂ at 1.5 Å, OsP₂ at 2.9 Å"], "other_endings": [], "bonding": "shortest distance across 1.66 Å (P–O, the film's atom first); contacts within 1.17 times their covalent radii and 0.7 Å of both atoms' shortest: P–O 1.7 per nm² at 1.66 Å, Os–O 5.2 per nm² at 2.05–2.29 Å, P–Ti 3.4 per nm² at 2.60–2.86 Å, Os–Ti 3.4 per nm² at 2.62–2.83 Å", "structure": {"cell_A": [[-5.678, -5.121, 0.0], [5.678, -5.121, 0.0], [0.0, 0.0, 57.6]], "symbols": "O Ti O O Ti O O Ti O O Ti O O Ti O O Ti O O Ti O O Ti O O Ti O O Ti O O Ti O O Ti O O Ti O O Ti O O Ti O O Ti O O Ti O O Ti O O Ti O O Ti O O Ti O O Ti O O Ti O O Ti O O Ti O O Ti O O Ti O O Ti O O Ti O O Ti O O Ti O O Ti O O Ti O O Ti O O Ti O O Ti O Os P P Os P P Os P P Os P P Os P P Os P P Os P P Os P P Os P P Os P P Os P P Os P P Os P P Os P P Os P P Os P P Os P P Os P P Os P P Os P P Os P P Os P P Os P P Os P P Os P P Os P P Os P P Os P P Os P P Os P P Os P P Os P P", "substrate_atoms": 108, "positions_from_the_learned_potential_A": [[-1.9, -4.17, 7.17], [-1.9, -2.56, 8.02], [-0.0, -2.06, 7.8], [3.78, -5.73, 8.57], [-0.01, -0.23, 8.59], [-1.89, -3.5, 9.53], [-0.0, -0.62, 10.63], [-1.89, -3.98, 11.43], [0.0, -3.58, 11.55], [-1.89, -2.1, 12.11], [-0.0, -1.74, 12.25], [-1.89, -5.01, 12.99], [-0.0, -2.07, 14.16], [-0.0, -0.22, 14.89], [-0.0, -4.98, 15.04], [-1.89, -3.5, 15.62], [-0.0, -3.13, 15.77], [-0.0, -1.29, 16.5], [-0.0, -3.47, 17.67], [-0.0, -1.62, 18.41], [3.79, -6.38, 18.55], [-1.89, -4.9, 19.14], [-0.0, -4.53, 19.29], [-0.0, -2.69, 20.02], [-0.0, -4.87, 21.19], [-0.0, -3.02, 21.92], [-1.9, -2.65, 22.07], [0.0, -1.18, 22.65], [3.79, -5.94, 22.76], [-0.03, -4.09, 23.55], [3.85, -6.29, 24.71], [0.05, -4.55, 25.52], [-1.86, -4.17, 25.75], [-0.03, -2.63, 26.62], [-1.93, -2.29, 26.21], [3.66, -5.5, 27.04], [1.89, -4.17, 7.17], [1.89, -2.56, 8.02], [-1.89, -7.18, 7.8], [-3.79, -5.73, 8.57], [-1.9, -5.35, 8.59], [1.89, -3.5, 9.53], [-1.89, -5.74, 10.63], [1.9, -3.98, 11.43], [3.79, -3.58, 11.55], [1.89, -2.1, 12.11], [-1.89, -6.86, 12.25], [1.89, -5.01, 12.99], [-1.89, -7.19, 14.16], [-1.89, -5.34, 14.89], [3.79, -4.98, 15.04], [1.89, -3.5, 15.62], [-1.89, -8.26, 15.77], [-1.89, -6.41, 16.5], [3.79, -3.47, 17.67], [-1.89, -6.74, 18.41], [-3.79, -6.38, 18.55], [1.89, -4.9, 19.14], [3.79, -4.53, 19.29], [-1.89, -7.81, 20.02], [3.79, -4.87, 21.19], [-1.89, -8.14, 21.92], [1.89, -2.68, 22.08], [-1.89, -6.3, 22.6], [-3.77, -5.93, 22.76], [3.77, -4.11, 23.53], [-3.71, -6.33, 24.69], [3.76, -4.4, 25.38], [1.86, -3.98, 25.5], [-1.85, -7.74, 26.14], [1.9, -2.2, 26.34], [-4.15, -5.56, 27.03], [-0.0, -9.29, 7.17], [-0.0, -7.68, 8.02], [1.89, -7.18, 7.8], [-0.0, -5.73, 8.57], [1.88, -5.35, 8.59], [-0.0, -8.62, 9.53], [1.89, -5.74, 10.63], [0.0, -9.1, 11.43], [-3.79, -3.58, 11.55], [-0.0, -7.22, 12.11], [1.89, -6.86, 12.25], [-0.0, -10.13, 12.99], [1.89, -7.19, 14.16], [1.89, -5.34, 14.89], [-3.79, -4.98, 15.04], [-0.0, -8.62, 15.62], [1.89, -8.26, 15.77], [1.89, -6.41, 16.5], [-3.79, -3.47, 17.67], [1.89, -6.74, 18.41], [-0.0, -6.38, 18.55], [-0.0, -10.02, 19.14], [-3.79, -4.53, 19.29], [1.89, -7.81, 20.02], [-3.79, -4.87, 21.19], [1.89, -8.14, 21.92], [0.0, -7.79, 22.1], [1.89, -6.3, 22.69], [-0.01, -5.9, 22.76], [-3.77, -4.14, 23.53], [-0.1, -6.25, 24.67], [-3.81, -4.55, 25.46], [-0.03, -9.26, 25.54], [1.89, -7.77, 25.88], [0.04, -7.4, 26.17], [0.41, -5.62, 26.97], [3.29, -4.13, 50.41], [1.18, -4.95, 50.43], [-0.28, -8.44, 50.43], [0.44, -1.57, 49.02], [2.59, -2.43, 49.1], [3.98, -5.83, 49.11], [3.28, -4.13, 47.56], [1.15, -4.97, 47.58], [-0.26, -8.42, 47.58], [0.45, -1.57, 46.15], [2.59, -2.42, 46.14], [3.98, -5.84, 46.14], [3.29, -4.13, 44.69], [1.15, -4.98, 44.69], [-0.25, -8.4, 44.69], [0.45, -1.57, 43.23], [2.59, -2.41, 43.23], [3.98, -5.85, 43.23], [3.29, -4.13, 41.77], [1.15, -4.98, 41.77], [-0.25, -8.4, 41.77], [0.45, -1.57, 40.31], [2.59, -2.41, 40.31], [3.98, -5.85, 40.31], [3.29, -4.13, 38.85], [1.15, -4.98, 38.85], [-0.25, -8.4, 38.85], [0.45, -1.57, 37.39], [2.59, -2.41, 37.39], [3.98, -5.85, 37.39], [3.29, -4.13, 35.93], [1.15, -4.98, 35.93], [-0.25, -8.4, 35.93], [0.45, -1.57, 34.47], [2.59, -2.41, 34.47], [3.98, -5.85, 34.47], [3.29, -4.13, 33.03], [1.14, -4.98, 33.01], [-0.25, -8.4, 33.01], [0.45, -1.56, 31.57], [2.58, -2.42, 31.59], [3.99, -5.85, 31.58], [3.28, -4.15, 30.19], [1.13, -4.96, 30.07], [-0.25, -8.4, 30.02], [0.46, -1.54, 28.65], [2.58, -2.45, 28.76], [3.96, -5.77, 28.64], [-2.39, -4.13, 50.41], [-4.5, -4.95, 50.43], [-0.28, -3.32, 50.43], [0.44, -6.69, 49.02], [2.59, -7.55, 49.1], [-1.7, -5.83, 49.11], [-2.39, -4.13, 47.56], [-4.53, -4.97, 47.58], [-0.26, -3.29, 47.58], [0.45, -6.69, 46.15], [2.59, -7.54, 46.14], [-1.7, -5.84, 46.14], [-2.39, -4.13, 44.69], [-4.53, -4.98, 44.69], [-0.25, -3.28, 44.69], [0.45, -6.69, 43.23], [2.59, -7.53, 43.23], [-1.69, -5.85, 43.23], [-2.39, -4.13, 41.77], [-4.53, -4.98, 41.77], [-0.25, -3.28, 41.77], [0.45, -6.69, 40.31], [2.59, -7.53, 40.31], [-1.69, -5.85, 40.31], [-2.39, -4.13, 38.85], [-4.53, -4.98, 38.85], [-0.25, -3.28, 38.85], [0.45, -6.69, 37.39], [2.59, -7.53, 37.39], [-1.69, -5.85, 37.39], [-2.39, -4.13, 35.93], [-4.53, -4.98, 35.93], [-0.25, -3.28, 35.93], [0.45, -6.69, 34.47], [2.59, -7.53, 34.47], [-1.69, -5.85, 34.47], [-2.39, -4.13, 33.01], [-4.54, -4.98, 33.02], [-0.25, -3.28, 33.01], [0.45, -6.69, 31.59], [2.57, -7.51, 31.59], [-1.69, -5.87, 31.59], [-2.42, -4.1, 30.16], [-4.55, -4.99, 30.05], [-0.27, -3.22, 30.01], [0.38, -6.65, 28.73], [2.59, -7.53, 28.65], [-1.73, -5.9, 28.97]], "relaxed_positions_A": [[-1.9, -4.17, 7.17], [-1.9, -2.56, 8.02], [-0.0, -2.06, 7.8], [3.78, -5.73, 8.57], [-0.01, -0.23, 8.59], [-1.89, -3.5, 9.53], [-0.0, -0.62, 10.63], [-1.89, -3.98, 11.43], [0.0, -3.58, 11.55], [-1.89, -2.1, 12.11], [0.0, -1.74, 12.25], [-1.89, -5.01, 12.99], [0.0, -2.07, 14.16], [0.0, -0.22, 14.89], [0.0, -4.98, 15.04], [-1.89, -3.5, 15.62], [0.0, -3.13, 15.77], [0.0, -1.29, 16.5], [0.0, -3.47, 17.67], [0.0, -1.62, 18.41], [3.79, -6.38, 18.55], [-1.89, -4.9, 19.14], [0.0, -4.53, 19.29], [0.0, -2.69, 20.02], [0.0, -4.87, 21.19], [0.0, -3.02, 21.92], [-1.91, -2.64, 22.06], [-0.0, -1.18, 22.66], [3.78, -5.93, 22.79], [-0.02, -4.08, 23.53], [3.83, -6.27, 24.75], [0.06, -4.61, 25.53], [-1.84, -4.16, 25.76], [0.02, -2.56, 26.69], [-1.91, -2.33, 26.27], [3.75, -5.51, 27.11], [1.89, -4.17, 7.17], [1.89, -2.56, 8.02], [-1.89, -7.18, 7.8], [-3.79, -5.73, 8.57], [-1.9, -5.35, 8.59], [1.89, -3.5, 9.53], [-1.89, -5.74, 10.63], [1.9, -3.98, 11.43], [3.79, -3.58, 11.55], [1.89, -2.1, 12.11], [-1.89, -6.86, 12.25], [1.89, -5.01, 12.99], [-1.89, -7.19, 14.16], [-1.89, -5.34, 14.89], [3.79, -4.98, 15.04], [1.89, -3.5, 15.62], [-1.89, -8.26, 15.77], [-1.89, -6.41, 16.5], [3.79, -3.47, 17.67], [-1.89, -6.74, 18.41], [-3.79, -6.38, 18.55], [1.89, -4.9, 19.14], [3.79, -4.53, 19.29], [-1.89, -7.81, 20.02], [3.79, -4.87, 21.19], [-1.89, -8.14, 21.92], [1.89, -2.67, 22.05], [-1.9, -6.3, 22.6], [-3.78, -5.93, 22.74], [3.79, -4.09, 23.55], [-3.73, -6.34, 24.66], [3.77, -4.45, 25.43], [1.88, -3.98, 25.46], [-1.91, -7.75, 26.36], [1.92, -2.19, 26.2], [-4.05, -5.57, 26.99], [-0.0, -9.29, 7.17], [-0.0, -7.68, 8.02], [1.89, -7.18, 7.8], [-0.0, -5.73, 8.57], [1.88, -5.35, 8.59], [-0.0, -8.62, 9.53], [1.89, -5.74, 10.63], [0.0, -9.1, 11.43], [-3.79, -3.58, 11.55], [0.0, -7.22, 12.11], [1.89, -6.86, 12.25], [0.0, -10.13, 12.99], [1.89, -7.19, 14.16], [1.89, -5.34, 14.89], [-3.79, -4.98, 15.04], [0.0, -8.62, 15.62], [1.89, -8.26, 15.77], [1.89, -6.41, 16.5], [-3.79, -3.47, 17.67], [1.89, -6.74, 18.41], [0.0, -6.38, 18.55], [0.0, -10.02, 19.14], [-3.79, -4.53, 19.29], [1.89, -7.81, 20.02], [-3.79, -4.87, 21.19], [1.89, -8.14, 21.92], [0.0, -7.78, 22.07], [1.89, -6.3, 22.71], [-0.01, -5.89, 22.78], [-3.77, -4.14, 23.52], [-0.16, -6.27, 24.68], [-3.82, -4.49, 25.47], [-0.04, -9.23, 25.57], [1.89, -7.75, 25.89], [0.03, -7.39, 26.25], [0.46, -5.56, 27.01], [3.38, -4.16, 50.53], [1.27, -4.97, 50.55], [-0.19, -8.47, 50.55], [0.54, -1.6, 49.14], [2.68, -2.46, 49.22], [4.07, -5.85, 49.23], [3.38, -4.15, 47.68], [1.24, -4.99, 47.71], [-0.17, -8.44, 47.71], [0.54, -1.59, 46.27], [2.69, -2.44, 46.26], [4.07, -5.87, 46.26], [3.38, -4.16, 44.81], [1.24, -5.0, 44.81], [-0.16, -8.43, 44.81], [0.54, -1.59, 43.35], [2.68, -2.43, 43.35], [4.08, -5.87, 43.35], [3.38, -4.16, 41.89], [1.24, -5.0, 41.89], [-0.16, -8.43, 41.89], [0.54, -1.59, 40.43], [2.68, -2.43, 40.43], [4.08, -5.87, 40.43], [3.38, -4.16, 38.97], [1.24, -5.0, 38.97], [-0.16, -8.43, 38.97], [0.54, -1.59, 37.51], [2.68, -2.43, 37.51], [4.08, -5.87, 37.51], [3.38, -4.16, 36.05], [1.24, -5.0, 36.05], [-0.16, -8.43, 36.05], [0.54, -1.59, 34.59], [2.68, -2.43, 34.59], [4.08, -5.87, 34.59], [3.38, -4.15, 33.11], [1.25, -5.01, 33.09], [-0.16, -8.43, 33.08], [0.54, -1.58, 31.62], [2.67, -2.42, 31.7], [4.09, -5.88, 31.65], [3.38, -4.15, 30.22], [1.24, -4.99, 30.12], [-0.16, -8.44, 30.02], [0.59, -1.64, 28.64], [2.65, -2.46, 28.95], [4.04, -5.8, 28.71], [-2.3, -4.16, 50.53], [-4.41, -4.97, 50.55], [-0.19, -3.34, 50.55], [0.54, -6.72, 49.14], [2.68, -7.58, 49.22], [-1.61, -5.85, 49.23], [-2.3, -4.15, 47.68], [-4.43, -4.99, 47.71], [-0.17, -3.32, 47.71], [0.54, -6.71, 46.27], [2.69, -7.56, 46.26], [-1.61, -5.87, 46.26], [-2.3, -4.16, 44.81], [-4.44, -5.0, 44.81], [-0.16, -3.31, 44.81], [0.54, -6.71, 43.35], [2.68, -7.56, 43.35], [-1.6, -5.87, 43.35], [-2.3, -4.16, 41.89], [-4.44, -5.0, 41.89], [-0.16, -3.31, 41.89], [0.54, -6.71, 40.43], [2.68, -7.56, 40.43], [-1.6, -5.87, 40.43], [-2.3, -4.16, 38.97], [-4.44, -5.0, 38.97], [-0.16, -3.31, 38.97], [0.54, -6.71, 37.51], [2.68, -7.56, 37.51], [-1.6, -5.87, 37.51], [-2.3, -4.16, 36.05], [-4.44, -5.0, 36.05], [-0.16, -3.31, 36.05], [0.54, -6.71, 34.59], [2.68, -7.56, 34.59], [-1.6, -5.87, 34.59], [-2.3, -4.16, 33.1], [-4.44, -5.0, 33.1], [-0.16, -3.3, 33.1], [0.55, -6.71, 31.66], [2.67, -7.55, 31.64], [-1.57, -5.87, 31.68], [-2.31, -4.15, 30.18], [-4.44, -5.02, 30.09], [-0.18, -3.28, 30.08], [0.48, -6.67, 28.73], [2.71, -7.56, 28.65], [-1.61, -5.91, 28.96]], "largest_force_eV_per_A": 0.046}, "notes_on_the_results": {"warnings": ["The slab of TiO₂ carries a field, by which its levels are put 0.14 eV lower at the interface than in its middle. The values are less sure for that.", "Alone, the slab of OsP₂ has states deep in its gap, as a face that isn't fully reconstructed does. Its bare levels, the dipole and the work may therefore be far from a real surface's, and so may the line-up where the crystals hardly bond.", "In r²SCAN's narrower gaps the two crystals' bands overlap, so charge that passes between them may make the offsets too small."]}, "run_times": ["structure search with the learned potential PET-MAD and D3 (204 atoms): 374 s on 16 vCPUs (AMD EPYC).", "r²SCAN+rVV10 potentials and edges of a bulk crystal in our DFT code, 2 runs (6 atoms): 7 to 11 s each on 16 vCPUs (AMD EPYC, Intel Xeon).", "HSE06 band edges of a bulk crystal in our DFT code, 2 runs (6 atoms): 7 to 8 s each on 16 vCPUs (AMD EPYC).", "r²SCAN+rVV10 relaxation of a slab in our DFT code, 3 runs (96 to 204 atoms): 27 to 1,383 s each on 16 vCPUs (AMD EPYC, Intel Xeon).", "r²SCAN+rVV10 single point of a slab in our DFT code (204 atoms): 345 s on 60 vCPUs (Intel Xeon).", "r²SCAN+rVV10 single point of a slab in our DFT code, 2 runs (96 to 108 atoms): 44 to 87 s each on 16 vCPUs (AMD EPYC, Intel Xeon)."]}